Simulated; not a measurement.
{"formula": "EuTa6O16", "space_group": "Amm2", "property": "plasma frequency and Fermi velocity", "method": {"name": "r²SCAN", "program": "The DFT code and BoltzTraP2 26.3.1", "known_error": "In our tests on 28 metals, its plasma frequencies missed the measured ones by 13% in the median and were mostly too high, most of all in the magnets Fe and FeSn, at 1.7 and 2.6 times the measured."}, "notes": ["BoltzTraP2 interpolated the bands from 325 irreducible k-points. The sums over the Fermi surface are at 300 K, without spin–orbit coupling. The plasma frequency is Drude's, unscreened. All electrons are taken to have one mean free path λ, which isn't calculated. Correlations that make electrons heavier are left out.", "r²SCAN puts europium's filled 4f states too high, so the real crystal may be a semiconductor, with no Fermi surface.", "These are the figures of the magnetic order that is given, and can change much with that order.", "The remaining notes are on the crystal's structure and ground state.", "r²SCAN can make the volume of a compound of divalent Eu 5% too small.", "r²SCAN can choose the wrong magnetic order in a metal."], "caution": "Some of these results are doubtful; see the notes after them.", "structure": {"cell": {"a": 3.868, "b": 10.317, "c": 14.783}, "sites": [["Eu", "2a", 0, 0, 0.0001], ["Ta", "2b", 0.5, 0, 0.1888], ["Ta", "2b", 0.5, 0, 0.4045], ["Ta", "4e", 0.5, 0.1839, 0.8392], ["Ta", "4e", 0.5, 0.1849, 0.5861], ["O", "2a", 0, 0, 0.1764], ["O", "2a", 0, 0, 0.3991], ["O", "2b", 0.5, 0, 0.5436], ["O", "2b", 0.5, 0, 0.8888], ["O", "4d", 0, 0.1708, 0.8611], ["O", "4d", 0, 0.1906, 0.5856], ["O", "4e", 0.5, 0.1244, 0.2894], ["O", "4e", 0.5, 0.1258, 0.084], ["O", "4e", 0.5, 0.1475, 0.7149], ["O", "4e", 0.5, 0.1921, 0.4463]], "relaxed_in": "r²SCAN", "starting_structure": "a guess, made by putting other elements into another crystal's structure, and relaxing or resizing it with learned potentials"}, "values": {"plasma_frequency_eV": 0.52, "rms_fermi_velocity_1e5_m_per_s": 0.96, "resistivity_times_mean_free_path_1e-16_ohm_m2": 277, "lowest_plasma_frequency_eV": 0.26, "highest_plasma_frequency_eV": 0.82, "resistivity_times_mean_free_path_along_best_axis_1e-16_ohm_m2": 125, "resistivity_times_mean_free_path_along_worst_axis_1e-16_ohm_m2": 715, "spin_polarisation_of_current_percent": -16}, "ground_state": {"method": "r²SCAN", "program": "dft", "energy_above_hull_meV_per_atom": 14, "magnetic_order": "ferromagnetic", "kind_of_order_is_decided_in_this_method": false}, "notes_on_the_results": {"notes": ["The plasma frequency is 0.82 eV along a, 0.27 along b and 0.26 along c, with a root mean square of 0.52.", "The resistivity times λ is 125 × 10⁻¹⁶ Ω m² along a, 688 along b and 715 along c, with a harmonic mean of 277.", "The mean plasma frequency is 0.34 eV for the majority spin and 0.40 eV for the minority spin, which add in squares. In these sums the two spins have 0.11 and 0.03 states per eV and atom, with root-mean-square velocities of 0.70 and 1.62 × 10⁵ m/s. With one relaxation time, the current's spin polarisation is 16%, in favour of the minority spin.", "In this method it has few carriers, whose number rests on a slight overlap of the bands, so these figures are only rough.", "The remaining notes are on the crystal's structure and ground state.", "The magnetic order is undecided, since the lowest states are too close to rank with confidence.", "r²SCAN puts europium's filled 4f states too high, which often closes a gap, and then makes its magnetic order unreliable. In that functional the crystal's electrons nearly fill whole bands, so the real one may well be a semiconductor.", "Spin–orbit coupling takes the ground state's density of states at the Fermi level from 0.19 to 0.45 per eV per atom."]}, "run_times": {"this_property": ["r²SCAN single point with band energies, 5 runs (23 atoms, 336 k-points, spin-polarised): from 69 s (bands at 58 k-points) to 2.9 min (bands at 320 k-points) on 16 vCPUs (Intel Xeon), summing to 11 min.", "BoltzTraP2, band interpolation and Boltzmann transport, 3 runs (23 atoms, 15 bands): from 3 s (58 irreducible k-points) to 4 s (325 irreducible k-points) on 4 vCPUs (AMD EPYC), summing to 10 s.", "Together these used 2.9 vCPU-hours."]}}